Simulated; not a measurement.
{"series": "Adsorption of the compounds SiX4 on bare monoclinic HfO₂(001), beyond DFT", "what_changes": "the ligands", "about": "These values are gathered from the members' own records, and the series may have further members that aren't given here. A pair of members is compared in the methods that have both. The methods disagree on it if two put it in opposite orders, each by more than any stated margin, and it's otherwise too close to tell if one is within that margin. Signs are counted likewise. A percentage is null where the mean size is within the margin. Agreement between methods doesn't show that they're right.", "quantities": [{"quantity": "adsorption energy, in eV", "methods_and_checks": ["Plane-wave PAW DFT, with one adsorbate in a periodic slab's cell. A learned potential proposed the poses, r²SCAN+rVV10 relaxed the best, and the other functionals took its lowest structure, which they relaxed again on metals and left as it was elsewhere, so another form may be lower in them. Each value is for the lowest structure found in which the adsorbate stays whole, counted from the clean slab and the free adsorbate, and is negative for binding. A member that reacted in every start, or in effect in its lowest structure, is missing. Reactions weren't searched for and no barrier was calculated, so a member with no remark on a lower product may be only metastable too. Members can also differ in their cell, as each one's coverage shows, and unlike surfaces in their slab's thickness and in how fully they're ended. The methods beyond DFT are single points on r²SCAN+rVV10's structures. The RPA takes the whole slab and PBEsol's orbitals, and rSE adds renormalised single excitations. A CCSD(T)-corrected value is RPA+rSE's on the slab, or failing that r²SCAN+rVV10's, plus CCSD(T)'s difference from it on a capped cluster."], "members": [{"member": "SiH4", "note": "0.9 per nm²; Si bonded to the surface's O at 1.68 Å, with 1 Hf–O bond of the slab opened; counted from a metastable form of the clean slab; the search also met a lower product of a reaction, at -1.99 eV in r²SCAN+rVV10; in r²SCAN+rVV10 its class is unchecked against measurements; in RPA+rSE its class is unchecked against measurements", "RPA+rSE": -1.49, "RPA": -1.34, "r²SCAN+rVV10": -1.62, "rev-vdW-DF2": -1.21, "RPBE-D3": -0.99, "HSE06-D3": -1.75, "ωB97M-V": -1.51}, {"member": "SiCl4", "note": "0.9 per nm²; Cl bonded to the surface's Hf at 2.54 Å; counted from a metastable form of the clean slab; in r²SCAN+rVV10 its class is unchecked against measurements; its own record has a doubt; in RPA+rSE its class is unchecked against measurements. ", "RPA+rSE": -1.92, "RPA": -1.63, "r²SCAN+rVV10": -1.94, "rev-vdW-DF2": -1.48, "RPBE-D3": -0.99, "HSE06-D3": -2.21, "ωB97M-V": -2.09}], "agreement": {"margin": 0.05, "all methods": {"on_each_member's_sign": {"agree": 2, "disagree": 0}, "on_each_pair's_order": {"agree": 0, "disagree": 0, "too_close_to_tell": 1}}, "RPA against RPA+rSE": {"on_each_member's_sign": {"agree": 2, "disagree": 0}, "on_each_pair's_order": {"agree": 1, "disagree": 0}, "mean_difference": 0.22, "mean_absolute_difference_as_percent_of_the_mean_size": 12.9, "mean_absolute_difference_in_changes_between_members_as_percent_of_their_mean_size": 32.6}, "r²SCAN+rVV10 against RPA+rSE": {"on_each_member's_sign": {"agree": 2, "disagree": 0}, "on_each_pair's_order": {"agree": 1, "disagree": 0}, "mean_difference": -0.075, "mean_absolute_difference_as_percent_of_the_mean_size": 4.4, "mean_absolute_difference_in_changes_between_members_as_percent_of_their_mean_size": 25.6}, "rev-vdW-DF2 against RPA+rSE": {"on_each_member's_sign": {"agree": 2, "disagree": 0}, "on_each_pair's_order": {"agree": 1, "disagree": 0}, "mean_difference": 0.36, "mean_absolute_difference_as_percent_of_the_mean_size": 21.1, "mean_absolute_difference_in_changes_between_members_as_percent_of_their_mean_size": 37.2}, "RPBE-D3 against RPA+rSE": {"on_each_member's_sign": {"agree": 2, "disagree": 0}, "on_each_pair's_order": {"agree": 0, "disagree": 0, "too_close_to_tell": 1}, "mean_difference": 0.715, "mean_absolute_difference_as_percent_of_the_mean_size": 41.9, "mean_absolute_difference_in_changes_between_members_as_percent_of_their_mean_size": 100.0}, "HSE06-D3 against RPA+rSE": {"on_each_member's_sign": {"agree": 2, "disagree": 0}, "on_each_pair's_order": {"agree": 1, "disagree": 0}, "mean_difference": -0.275, "mean_absolute_difference_as_percent_of_the_mean_size": 16.1, "mean_absolute_difference_in_changes_between_members_as_percent_of_their_mean_size": 7.0}, "ωB97M-V against RPA+rSE": {"on_each_member's_sign": {"agree": 2, "disagree": 0}, "on_each_pair's_order": {"agree": 1, "disagree": 0}, "mean_difference": -0.095, "mean_absolute_difference_as_percent_of_the_mean_size": 5.6, "mean_absolute_difference_in_changes_between_members_as_percent_of_their_mean_size": 34.9}}}]}